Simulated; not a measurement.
{"series": "Adsorption of AlEt3 on monoclinic HfO₂(-111)", "what_changes": "how the surface is ended", "about": "These values are gathered from the members' own records, and the series may have further members that aren't given here. A pair of members is compared in the methods that have both. The methods disagree on it if two put it in opposite orders, each by more than any stated margin, and it's otherwise too close to tell if one is within that margin. Signs are counted likewise. A percentage is null where the mean size is within the margin. Agreement between methods doesn't show that they're right.", "quantities": [{"quantity": "adsorption energy, in eV", "methods_and_checks": ["Plane-wave PAW DFT, with one adsorbate in a periodic slab's cell. A learned potential proposed the poses, r²SCAN+rVV10 relaxed the best, and the other functionals took its lowest structure, which they relaxed again on metals and left as it was elsewhere, so another form may be lower in them. Each value is for the lowest structure found in which the adsorbate stays whole, counted from the clean slab and the free adsorbate, and is negative for binding. A member that reacted in every start, or in effect in its lowest structure, is missing. Reactions weren't searched for and no barrier was calculated, so a member with no remark on a lower product may be only metastable too. Members can also differ in their cell, as each one's coverage shows, and unlike surfaces in their slab's thickness and in how fully they're ended."], "members": [{"member": "bare monoclinic HfO₂(-111)", "note": "0.8 per nm²; Al bonded to the surface's O at 1.78 Å; counted from the monomer, though its vapour can be largely dimers; its class is unchecked against measurements", "r²SCAN+rVV10": -2.72, "rev-vdW-DF2": -2.23, "RPBE-D3": -2.16, "HSE06-D3": -2.86, "ωB97M-V": -2.79}, {"member": "chlorinated monoclinic HfO₂(-111), with 2.3 terminal Cl and 6.9 bridging Cl per nm²", "note": "0.8 per nm²; Al bonded to the surface's Cl at 2.59 Å; counted from the monomer, though its vapour can be largely dimers; its class is unchecked against measurements", "r²SCAN+rVV10": -0.81, "rev-vdW-DF2": -0.72, "RPBE-D3": -0.74, "HSE06-D3": -0.98, "ωB97M-V": -0.91}, {"member": "fluorinated monoclinic HfO₂(-111), with 18.3 F per nm²", "note": "0.8 per nm²; C bonded to the surface's Hf at 2.32 Å, with 1 Al–C bond much stretched, with 3 Hf–F bonds of the slab opened; counted from a metastable form of the clean slab; counted from the monomer, though its vapour can be largely dimers; its class is unchecked against measurements; its own record has a doubt", "rev-vdW-DF2": -0.87, "RPBE-D3": -0.59, "HSE06-D3": -1.37, "ωB97M-V": -1.38}, {"member": "hydroxylated monoclinic HfO₂(-111), with 2.3 terminal OH and 2.3 bridging OH per nm²", "note": "0.8 per nm²; Al bonded to the surface's O at 1.83 Å, with 1 O–H bond of the slab opened; counted from the monomer, though its vapour can be largely dimers; its class is unchecked against measurements", "r²SCAN+rVV10": -2.25, "rev-vdW-DF2": -1.83, "RPBE-D3": -1.8, "HSE06-D3": -2.37, "ωB97M-V": -2.28}, {"member": "hydroxylated monoclinic HfO₂(-111), with 2.3 terminal OH, 2.3 bridging OH and 2.3 H₂O per nm²", "note": "0.8 per nm²; Al bonded to the surface's O at 1.89 Å, with 1 O–H bond of the slab opened; counted from the monomer, though its vapour can be largely dimers; its class is unchecked against measurements", "r²SCAN+rVV10": -1.91, "rev-vdW-DF2": -1.52, "RPBE-D3": -1.54, "HSE06-D3": -1.96, "ωB97M-V": -1.89}]}]}